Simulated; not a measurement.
{"formula": "NaRa4Sb3O12", "space_group": "Im-3m", "property": "orbital make-up of the electronic states", "method": {"name": "r²SCAN, with Löwdin's projections of the states", "program": "our DFT code", "known_error": "In our tests on 61 crystals, our DFT code and VASP agreed within 0.05 eV on a centre and 1 point on a share nine times in ten, but another choice of orbitals often changes a share by 10 to 60% of itself, and typically moves a centre by 0.1 eV, or by 0.3 for an early metal's d and 0.7 for a metal's p."}, "notes": ["Our DFT code projects the states on free atoms' orbitals, made orthogonal by Löwdin's method, and our own script averages over energy, so counts and shares are approximate.", "A shell's centre is the mean energy of the middle 80% of its filled states, over all its element's atoms, and its marks are the means around their 10% and 90% points. Its count includes its share of the bonds, so a formally empty shell has one too.", "What a shell has below the lowest energy that is counted, as in the 2s bands of N, O and F, is left out, so its count can be short.", "Energies are from the valence-band top, and states are counted down to −12 eV, or −17 for Sb 5s. A shell may have gaps between its marks, so its centre is a mean and needn't be a level. Weight in a distant band can pull a mark far out, and the centre too.", "The shares of the highest filled and the lowest empty state are means over any states that are degenerate with them. Those within 0.3 eV can differ, since a flatter band nearby can outweigh that state.", "The rest of the states lies in shells that aren't named, such as most elements' outer s, or in no orbital, as between the atoms. Most metals' empty p shells aren't projected on, so their neighbours' counts and shares take in part of that weight.", "The empty d shell of Ra is projected on for the shares, and not for the counts.", "The d shell of Ra is wide enough to take in part of the neighbours' states, so its weight in the filled states can be too high.", "These states are calculated without spin–orbit coupling, which would split Sb 5p.", "The remaining notes are on the crystal's structure and ground state.", "Nearly all the compounds of Ra from which the hull is built are copies of like elements' compounds, so a missing competing phase is likelier than usual.", "The gap in r²SCAN is typically 20 to 30% too narrow, by our tests."], "structure": {"cell": {"a": 8.422}, "sites": [["Na", "2a", 0, 0, 0], ["Ra", "8c", 0.25, 0.25, 0.25], ["Sb", "6b", 0, 0.5, 0.5], ["O", "12d", 0.25, 0, 0.5], ["O", "12e", 0.2752, 0, 0]], "relaxed_in": "r²SCAN", "starting_structure": "a guess, made by putting other elements into another crystal's structure, with its cell estimated from like compounds, by learned potentials and a fit to DFT's volumes"}, "values": {"filled_shells": {"Sb 5s": {"electrons_per_atom": 0.7, "centre_eV": -7.57, "lower_mark_eV": -8.9, "upper_mark_eV": -4.9}, "Sb 5p": {"electrons_per_atom": 1.1, "centre_eV": -4.22, "lower_mark_eV": -7.3, "upper_mark_eV": -2.1}, "O 2p": {"electrons_per_atom": 5.2, "centre_eV": -1.62, "lower_mark_eV": -5.1, "upper_mark_eV": -0.3}}, "shares_within_0.3_eV_of_the_valence_band_top_percent": {"O 2p": 96, "Ra 6d": 1, "the rest": 2}, "shares_within_0.3_eV_of_the_conduction_band_bottom_percent": {"Sb 5s": 36, "O 2p": 34, "Ra 6d": 3, "the rest": 27}, "shares_of_the_highest_filled_state_percent": {"O 2p": 99, "the rest": 1}, "shares_of_the_lowest_empty_state_percent": {"Sb 5s": 35, "O 2p": 30, "Ra 6d": 3, "the rest": 31}}, "ground_state": {"method": "r²SCAN", "program": "our DFT code", "energy_above_hull_meV_per_atom": 0, "magnetic_order": "none"}, "run_times": {"this_property": ["Our DFT code, r²SCAN single point with density of states, 2 runs (20 atoms, 5×5×5 k-mesh, 10×10×10 k-mesh for the density of states): 21 to 37 s each on 16 vCPUs (Intel Xeon).", "Of these, the runs added for the analysis of the shells (methods run: r²SCAN) used 5.6 vCPU-minutes.", "Of these, the runs added for the analysis of the band edges (methods run: r²SCAN) used 9.9 vCPU-minutes.", "A calculation may also rest on runs that weren't added for it."]}}